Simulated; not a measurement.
{"series": "Guests on sites of Zn at the I1 stacking fault on (0 0 0 1) in wurtzite ZnO", "what_changes": "the guest", "about": "These values are gathered from the members' own records, and the series may have further members that aren't given here. A pair of members is compared in the methods that have both. The methods disagree on it if two put it in opposite orders, each by more than any stated margin, and it's otherwise too close to tell if one is within that margin. Signs are counted likewise. A percentage is null where the mean size is within the margin. Agreement between methods doesn't show that they're right.", "quantities": [{"quantity": "the segregation energy on the site nearest the fault's middle, in eV", "methods_and_checks": [{"for": ["Li on a site of Zn, at a charge of −1", "Na on a site of Zn, at a charge of −1", "Cu on a site of Zn, at a charge of −1", "Ag on a site of Zn, at a charge of −1"], "about": "Each energy is against a site far from the fault, and is negative where the fault binds the guest. The fault is polar: in r²SCAN an electron's potential energy steps by −0.082 eV across it, as the height rises towards the cation face. So a negative guest lies 0.082 eV higher anywhere below the fault, until free carriers screen the step. Its energies are shifted to count from the crystal on the other side, with the repeated cell's own field taken out. Every method takes r²SCAN's step, so they agree more than they otherwise would. r²SCAN relaxed a member in the DFT code, with plane waves and PAW, and any other functional is a single point on that structure, scaled to its own volume but for HSE06 and TASK. No segregation energy has been checked against a measurement."}, {"for": ["Be on a site of Zn, neutral", "Mg on a site of Zn, neutral", "Ca on a site of Zn, neutral", "Mn on a site of Zn, neutral", "Co on a site of Zn, neutral", "Cd on a site of Zn, neutral", "Hg on a site of Zn, neutral"], "about": "Each energy is against a site far from the fault, and is negative where the fault binds the guest. r²SCAN relaxed a member in the DFT code, with plane waves and PAW, and any other functional is a single point on that structure, scaled to its own volume but for HSE06 and TASK. No segregation energy has been checked against a measurement."}, {"for": ["Al on a site of Zn, at a charge of +1", "Sc on a site of Zn, at a charge of +1", "Fe on a site of Zn, at a charge of +1", "Ga on a site of Zn, at a charge of +1", "In on a site of Zn, at a charge of +1"], "about": "Each energy is against a site far from the fault, and is negative where the fault binds the guest. The fault is polar: in r²SCAN an electron's potential energy steps by −0.082 eV across it, as the height rises towards the cation face. So a positive guest lies 0.082 eV higher anywhere above the fault, until free carriers screen the step. Its energies are shifted to count from the crystal on the other side, with the repeated cell's own field taken out. Every method takes r²SCAN's step, so they agree more than they otherwise would. r²SCAN relaxed a member in the DFT code, with plane waves and PAW, and any other functional is a single point on that structure, scaled to its own volume but for HSE06 and TASK. No segregation energy has been checked against a measurement."}], "members": [{"member": "Li on a site of Zn, at a charge of −1", "r2SCAN": 0.067, "HSE06": 0.071, "PBEsol": 0.065}, {"member": "Be on a site of Zn, neutral", "r2SCAN": 0.019, "HSE06": 0.025, "PBEsol": 0.013}, {"member": "Na on a site of Zn, at a charge of −1", "r2SCAN": 0.045, "HSE06": 0.044, "PBEsol": 0.048}, {"member": "Mg on a site of Zn, neutral", "r2SCAN": 0.005, "HSE06": 0.006, "PBEsol": 0.004}, {"member": "Al on a site of Zn, at a charge of +1", "r2SCAN": 0.029, "HSE06": 0.028, "PBEsol": 0.026}, {"member": "Ca on a site of Zn, neutral", "r2SCAN": -0.017, "HSE06": -0.021, "PBEsol": -0.011}, {"member": "Sc on a site of Zn, at a charge of +1", "r2SCAN": 0.018, "HSE06": 0.016, "PBEsol": 0.022}, {"member": "Mn on a site of Zn, neutral", "r2SCAN": -0.016, "HSE06": -0.015, "PBEsol": -0.017}, {"member": "Fe on a site of Zn, at a charge of +1", "r2SCAN": 0.022, "HSE06": 0.02, "PBEsol": 0.024}, {"member": "Co on a site of Zn, neutral", "r2SCAN": -0.007, "HSE06": -0.005, "PBEsol": -0.012}, {"member": "Cu on a site of Zn, at a charge of −1", "note": "At some sites the cell has almost no gap, so a level is partly filled, and the guest needn't have the cell's charge.", "r2SCAN": 0.039, "HSE06": -0.003, "PBEsol": 0.032}, {"member": "Ga on a site of Zn, at a charge of +1", "r2SCAN": 0.027, "HSE06": 0.025, "PBEsol": 0.027}, {"member": "Ag on a site of Zn, at a charge of −1", "r2SCAN": -0.002, "HSE06": -0.004, "PBEsol": 0.001}, {"member": "Cd on a site of Zn, neutral", "r2SCAN": -0.02, "HSE06": -0.025, "PBEsol": -0.016}, {"member": "In on a site of Zn, at a charge of +1", "r2SCAN": 0.014, "HSE06": 0.009, "PBEsol": 0.017}, {"member": "Hg on a site of Zn, neutral", "r2SCAN": -0.037, "HSE06": -0.043, "PBEsol": -0.031}], "agreement": {"margin": 0.01, "all methods": {"on_each_member's_sign": {"agree": 11, "disagree": 0, "too_close_to_tell": 5}, "on_each_pair's_order": {"agree": 84, "disagree": 5, "too_close_to_tell": 31}}, "HSE06 against r2SCAN": {"on_each_member's_sign": {"agree": 11, "disagree": 0, "too_close_to_tell": 5}, "on_each_pair's_order": {"agree": 89, "disagree": 5, "too_close_to_tell": 26}, "mean_difference": -0.00363, "mean_absolute_difference_as_percent_of_the_mean_size": 22.4, "mean_absolute_difference_in_changes_between_members_as_percent_of_their_mean_size": 26.7}, "PBEsol against r2SCAN": {"on_each_member's_sign": {"agree": 13, "disagree": 0, "too_close_to_tell": 3}, "on_each_pair's_order": {"agree": 90, "disagree": 0, "too_close_to_tell": 30}, "mean_difference": 0.000375, "mean_absolute_difference_as_percent_of_the_mean_size": 14.6, "mean_absolute_difference_in_changes_between_members_as_percent_of_their_mean_size": 15.2}}}, {"quantity": "the segregation energy on the next site, 1.6 Å from the fault's middle, in eV", "methods_and_checks": [{"for": ["Li on a site of Zn, at a charge of −1", "Na on a site of Zn, at a charge of −1", "Cu on a site of Zn, at a charge of −1", "Ag on a site of Zn, at a charge of −1"], "about": "Each energy is against a site far from the fault, and is negative where the fault binds the guest. The fault is polar: in r²SCAN an electron's potential energy steps by −0.082 eV across it, as the height rises towards the cation face. So a negative guest lies 0.082 eV higher anywhere below the fault, until free carriers screen the step. Its energies are shifted to count from the crystal on the other side, with the repeated cell's own field taken out. Every method takes r²SCAN's step, so they agree more than they otherwise would. r²SCAN relaxed a member in the DFT code, with plane waves and PAW, and any other functional is a single point on that structure, scaled to its own volume but for HSE06 and TASK. No segregation energy has been checked against a measurement."}, {"for": ["Be on a site of Zn, neutral", "Mg on a site of Zn, neutral", "Ca on a site of Zn, neutral", "Mn on a site of Zn, neutral", "Co on a site of Zn, neutral", "Cd on a site of Zn, neutral", "Hg on a site of Zn, neutral"], "about": "Each energy is against a site far from the fault, and is negative where the fault binds the guest. r²SCAN relaxed a member in the DFT code, with plane waves and PAW, and any other functional is a single point on that structure, scaled to its own volume but for HSE06 and TASK. No segregation energy has been checked against a measurement."}, {"for": ["Al on a site of Zn, at a charge of +1", "Sc on a site of Zn, at a charge of +1", "Fe on a site of Zn, at a charge of +1", "Ga on a site of Zn, at a charge of +1", "In on a site of Zn, at a charge of +1"], "about": "Each energy is against a site far from the fault, and is negative where the fault binds the guest. The fault is polar: in r²SCAN an electron's potential energy steps by −0.082 eV across it, as the height rises towards the cation face. So a positive guest lies 0.082 eV higher anywhere above the fault, until free carriers screen the step. Its energies are shifted to count from the crystal on the other side, with the repeated cell's own field taken out. Every method takes r²SCAN's step, so they agree more than they otherwise would. r²SCAN relaxed a member in the DFT code, with plane waves and PAW, and any other functional is a single point on that structure, scaled to its own volume but for HSE06 and TASK. No segregation energy has been checked against a measurement."}], "members": [{"member": "Li on a site of Zn, at a charge of −1", "r2SCAN": 0.008, "HSE06": 0.007, "PBEsol": 0.009}, {"member": "Be on a site of Zn, neutral", "r2SCAN": 0.005, "HSE06": 0.011, "PBEsol": 0.004}, {"member": "Na on a site of Zn, at a charge of −1", "r2SCAN": 0.021, "HSE06": 0.013, "PBEsol": 0.023}, {"member": "Mg on a site of Zn, neutral", "r2SCAN": 0.018, "HSE06": 0.019, "PBEsol": 0.017}, {"member": "Al on a site of Zn, at a charge of +1", "r2SCAN": 0.096, "HSE06": 0.1, "PBEsol": 0.094}, {"member": "Ca on a site of Zn, neutral", "r2SCAN": 0.042, "HSE06": 0.034, "PBEsol": 0.038}, {"member": "Sc on a site of Zn, at a charge of +1", "r2SCAN": 0.123, "HSE06": 0.122, "PBEsol": 0.115}, {"member": "Mn on a site of Zn, neutral", "r2SCAN": -0.009, "HSE06": -0.004, "PBEsol": -0.014}, {"member": "Fe on a site of Zn, at a charge of +1", "r2SCAN": 0.083, "HSE06": 0.088, "PBEsol": 0.077}, {"member": "Co on a site of Zn, neutral", "r2SCAN": -0.006, "HSE06": -0.001, "PBEsol": -0.011}, {"member": "Cu on a site of Zn, at a charge of −1", "note": "At some sites the cell has almost no gap, so a level is partly filled, and the guest needn't have the cell's charge.", "r2SCAN": -0.009, "HSE06": -0.091, "PBEsol": -0.013}, {"member": "Ga on a site of Zn, at a charge of +1", "r2SCAN": 0.092, "HSE06": 0.094, "PBEsol": 0.09}, {"member": "Ag on a site of Zn, at a charge of −1", "r2SCAN": -0.01, "HSE06": -0.022, "PBEsol": -0.007}, {"member": "Cd on a site of Zn, neutral", "r2SCAN": -0.002, "HSE06": -0.009, "PBEsol": -0.002}, {"member": "In on a site of Zn, at a charge of +1", "r2SCAN": 0.102, "HSE06": 0.098, "PBEsol": 0.099}, {"member": "Hg on a site of Zn, neutral", "r2SCAN": -0.03, "HSE06": -0.037, "PBEsol": -0.024}], "agreement": {"margin": 0.01, "all methods": {"on_each_member's_sign": {"agree": 9, "disagree": 0, "too_close_to_tell": 7}, "on_each_pair's_order": {"agree": 94, "disagree": 1, "too_close_to_tell": 25}}, "HSE06 against r2SCAN": {"on_each_member's_sign": {"agree": 9, "disagree": 0, "too_close_to_tell": 7}, "on_each_pair's_order": {"agree": 95, "disagree": 1, "too_close_to_tell": 24}, "mean_difference": -0.00637, "mean_absolute_difference_as_percent_of_the_mean_size": 24.1, "mean_absolute_difference_in_changes_between_members_as_percent_of_their_mean_size": 28.9}, "PBEsol against r2SCAN": {"on_each_member's_sign": {"agree": 9, "disagree": 0, "too_close_to_tell": 7}, "on_each_pair's_order": {"agree": 100, "disagree": 0, "too_close_to_tell": 20}, "mean_difference": -0.00181, "mean_absolute_difference_as_percent_of_the_mean_size": 8.1, "mean_absolute_difference_in_changes_between_members_as_percent_of_their_mean_size": 7.5}}}]}